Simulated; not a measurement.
{"property": "segregation of a dopant, solute or vacancy to a planar fault", "host": "GaAs", "host_structure": "zinc-blende", "fault": "intrinsic stacking fault on (1 1 1)", "guest": "Zr on a site of Ga, at a charge of +1", "series": ["Guests on sites of Ga at the intrinsic stacking fault on (1 1 1) in zinc-blende GaAs"], "definition": "A segregation energy is that of the cell with the guest at a site, less that with it at the reference, 12.7 Å from the fault's middle. A negative one means that the fault binds the guest. The cell has a uniform background of opposite charge, and no free carriers. The record is for this charge alone, which needn't be the stable one. The fault is polar: in r²SCAN an electron's potential energy steps by +0.002 eV across it, as the height rises towards the cation face. So a positive guest lies 0.002 eV higher anywhere below the fault, until free carriers screen the step. Its energies are shifted to count from the crystal on the other side, with the repeated cell's own field taken out. Every method takes r²SCAN's step, so they agree more than they otherwise would. ", "method": "r²SCAN in VASP 6.6.1, with plane waves and PAW, in a fixed periodic cell of 192 sites, in which the faults lie 26 Å apart and the guest 13.9 Å from its images. The learned potential PET-MAD, which knows no charge, relaxed 20 starts, with the guest or its neighbours pushed off each site. r²SCAN relaxed every atom, from each ideal site, shaken and without symmetry. It took the PAW files As, Ga and Zr_sv, and our own optimiser moved the atoms. Any Bader charges are critic2's, on VASP's grid, and any moments are within the PAW spheres. The plane waves had a cutoff of 350 eV, with Gaussian smearing of 0.01 eV, and energies are taken to zero width. The k-mesh was 2×2×1, shifted off Γ. Each final structure was run with and without spin, unless it had closed shells and a gap of over 0.4 eV, and the lower state kept. HSE06 and PBEsol repeated the main sites as single points on r²SCAN's structures, at 350 and 350 eV. The structures were scaled by 1.002 for PBEsol, which brings the pure host to that functional's own volume. HSE06 began from r²SCAN's spin, at the one k-point (¼, ¼, ¼) and with a coarser grid for the orbitals, and its energies add r²SCAN's change from those to its own mesh and grid. There is no spin–orbit coupling, and no vibration or temperature. Neighbours are listed out to 3.00 Å, or to 1.22 times the nearest one's distance if that is more. The clean fault's and the perfect crystal's values are from smaller cells, with their own meshes and cutoffs. VASP's warning BRMIX is harmless where it comes from starting a charged cell with neutral atoms' densities.", "known_errors": "No segregation energy has been checked against a measurement. Wider or longer cells moved ten guests' energies by 0.003 eV (3%) on average, and at most by 0.019. A search with about three times the starts, and harder shakes, changed one of 32 cases drawn at random by over 0.01 eV: an interstitial H, by 0.08. None of those guests had a lone pair. Any checks and tests that are quoted were made in another program, our DFT code, on like cells. On 33 cases in semiconductors, the two programs' segregation energies differed on average by 0.005 eV (2%) in r²SCAN and 0.004 (2%) in HSE06, and at most by 0.04 of 1.5 eV.", "segregation_energy_on_the_site_nearest_the_fault's_middle_eV": {"r2SCAN": -0.171, "HSE06": -0.155, "PBEsol": -0.177}, "agreement": "The methods agree on the sign. They span 0.022, or 13% of their mean size.", "sites": [{"height_ang": 0.41, "segregation_energy_eV": {"r2SCAN": -0.171, "HSE06": -0.155, "PBEsol": -0.177}, "r2SCAN": {"without_the_guest": {"stacking": "hexagonal", "neighbours_ang": "3 As at 2.459, 1 As at 2.467"}, "neighbours_ang": "4 As at 2.597", "move_off_the_site_ang": 0.06, "bader_charge_e": 1.7, "gap_on_a_mesh_that_misses_the_band_edges_eV": 1.21}}, {"height_ang": -2.88, "segregation_energy_eV": {"r2SCAN": -0.098, "HSE06": -0.091, "PBEsol": -0.109}, "r2SCAN": {"without_the_guest": {"stacking": "hexagonal", "neighbours_ang": "3 As at 2.458, 1 As at 2.467"}, "neighbours_ang": "1 As at 2.581, 3 As at 2.595", "move_off_the_site_ang": 0.01, "bader_charge_e": 1.7, "gap_on_a_mesh_that_misses_the_band_edges_eV": 1.23}}, {"height_ang": 3.7, "segregation_energy_eV": {"r2SCAN": -0.088}, "r2SCAN": {"without_the_guest": {"stacking": "cubic", "neighbours_ang": "4 As at 2.457"}, "neighbours_ang": "3 As at 2.594, 1 As at 2.609", "move_off_the_site_ang": 0.08, "bader_charge_e": 1.8, "gap_on_a_mesh_that_misses_the_band_edges_eV": 1.13}}, {"height_ang": 10.25, "segregation_energy_eV": {"r2SCAN": 0.0}, "r2SCAN": {"without_the_guest": {"stacking": "cubic", "neighbours_ang": "4 As at 2.456"}, "neighbours_ang": "4 As at 2.593", "move_off_the_site_ang": 0.0, "bader_charge_e": 1.7, "gap_on_a_mesh_that_misses_the_band_edges_eV": 1.09}}, {"height_ang": -12.71, "role": "the reference", "stands_at_eV": 0.002, "r2SCAN": {"without_the_guest": {"stacking": "cubic", "neighbours_ang": "4 As at 2.456"}, "neighbours_ang": "4 As at 2.593", "move_off_the_site_ang": 0.01, "bader_charge_e": 1.7, "gap_on_a_mesh_that_misses_the_band_edges_eV": 1.09}}], "clean_fault_r2SCAN": {"energy_mJ_per_m2": 51.6, "expansion_along_the_normal_ang": 0.034, "volume_for_each_site_ang3": 22.84}, "perfect_crystal_r2SCAN": {"space_group": "F-43m (216)", "unstrained_cell_to_which_the_indices_refer": {"a_ang": 5.672, "b_ang": 5.672, "c_ang": 5.672, "alpha": 90.0, "beta": 90.0, "gamma": 90.0}, "bulk_modulus_at_fixed_shape_and_sites_GPa": 74, "unstrained_gap_on_its_own_denser_mesh_eV": 0.98}, "structures_r2SCAN": {"about": "The atoms are those nearest the guest, in Å from it, with z along the fault's normal.", "cell_ang": [[12.032, -6.947, 0.0], [0.0, 13.893, 0.0], [0.0, 0.0, 26.231]], "at_a_height_of_0.41_ang": ["Zr 0.000 0.000 0.000", "As -2.135 -1.233 -0.812", "As 0.002 2.465 -0.814", "As 2.137 -1.232 -0.814", "As 0.002 0.000 2.598", "As 0.001 0.000 -4.043", "Ga -2.034 -1.176 -3.293", "Ga 0.002 2.352 -3.295", "Ga 2.038 -1.176 -3.295", "Ga -2.024 -3.540 0.077", "Ga -2.051 3.524 0.077", "Ga 2.054 3.524 0.076", "Ga -4.078 0.016 0.077", "Ga 2.027 -3.540 0.077", "Ga 4.080 0.016 0.076", "Ga -2.042 -1.179 3.379", "Ga 0.003 2.360 3.377", "Ga 2.046 -1.179 3.378"], "at_the_reference": ["Zr 0.000 0.000 0.000", "As -2.114 1.221 -0.871", "As 0.001 0.001 2.593", "As 0.001 -2.441 -0.872", "As 2.116 1.221 -0.872", "Ga -2.048 -3.515 0.011", "Ga -4.068 -0.018 0.011", "Ga -2.018 3.533 0.011", "Ga 2.021 3.533 0.012", "Ga 2.051 -3.515 0.011", "Ga 4.071 -0.017 0.012", "Ga -2.049 -1.184 3.320", "Ga 2.052 -1.184 3.320", "Ga 0.002 2.369 3.320", "Ga -2.020 1.167 -3.348", "Ga 0.002 -2.335 -3.349", "Ga 2.024 1.167 -3.349"]}, "run_times": ["r²SCAN relaxation of the perfect crystal, in VASP (2 atoms): 119 s on 16 vCPUs (AMD EPYC).", "r²SCAN relaxation of a fault, with single points of it and of the perfect crystal, in VASP, 2 runs (16 to 28 atoms): 490 to 1,175 s each on 32 vCPUs (AMD EPYC).", "a search of a guest's sites and forms on the learned potential PET-MAD (192 atoms): 115 s on 16 vCPUs (AMD EPYC).", "r²SCAN runs of the wide cell without a guest, in VASP, 2 runs (192 atoms): 533 to 1,644 s each on 32 vCPUs (AMD EPYC).", "r²SCAN relaxation and single point of a guest at one site, in VASP, 5 runs (192 atoms): 1,096 to 11,233 s each on 32 vCPUs (AMD EPYC, Intel Xeon).", "HSE06 single points on r²SCAN's structures, in VASP, 3 runs (192 atoms): 2,571 to 3,249 s each on 32 vCPUs (AMD EPYC).", "PBEsol search for the perfect crystal's volume, in VASP (2 atoms): 22 s on 16 vCPUs (Intel Xeon).", "PBEsol single points on r²SCAN's structures, in VASP, 3 runs (192 atoms): 280 to 330 s each on 32 vCPUs (AMD EPYC)."]}